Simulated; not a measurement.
{"film": "amorphous In–Ga–Zn oxide (In:Ga:Zn = 2:1:1)", "defect": "one H in an oxygen vacancy", "series": "Single H atoms in oxygen vacancies in amorphous In–Ga–Zn oxide (In:Ga:Zn = 2:1:1), from site to site", "method": "Plane-wave PAW DFT in our DFT code, at the one k-point (¼, ¼, ¼) and at the film's own fixed lattice. r²SCAN found the structures, with the middle of a smooth cutoff at 330 eV in the searches and then at 540 eV. HSE06, DD-PBE0 and HISS are single points at those structures, at 510 eV. DD-PBE0 has 1/ε∞ = 0.267 of exact exchange, by the film's calculated ε∞, and HISS is a double range-separated hybrid. An even number of electrons was relaxed without spin, and then tested for a lower magnetic state in r²SCAN, but in the hybrids only at saddles with a narrow gap. \"HSE06, relaxed\" is no single point, but has each structure converged again in HSE06. At each charge DFT relaxed starting structures about the site, and for a full shell that stayed there a learned potential proposed more. The lowest form at the site was taken, which needn't be the lowest in the cell. Where hops were searched, it then settled, step by step, into any lower minimum that it reaches with its electrons kept, either over less than 0.2 eV or, if that minimum is no hop away, by a way no higher than its lowest hop. Values are for the settled form unless they say otherwise. Only forms with the H on metal were searched, and a hydroxyl beside trapped electrons may lie lower. Further electrons count as the defect's if a metal within 4.2 Å of the H has a good share of them, so their trap may be a new bond beside it. Some starts at −1 moved metals or an O by 1 to 3 Å to make room for one, and how fast such a form arises is unknown. The learned potential followed up only the first round of those starts, and only where that gave a new or lower form. A hop moves an O or H by over 1.5 Å to another site, or changes what an H is bonded to. It keeps any trapped electrons at every minimum and saddle on its way, and in r²SCAN has a barrier back of at least 0.15 eV. Its barrier is r²SCAN's highest saddle over the start, with no zero-point energy or correction for images. Where it has several, those within 0.1 eV of that one were tested too, and some lower ones, as where its prefactor is large. Its rate adds the waiting time over any of them that lengthens the wait by a quarter or more in some method. An untested one may still be the slowest. A rate is along that one way, and counts no time in any minimum but the start. A hop's end may fall further. A single hop may be undone, so these aren't the activation energies of diffusion. Climbing-image nudged elastic bands (NEBs) ran towards the likeliest neighbouring minima. A saddle was sought at each hump, and any that converged was relaxed down both sides, until saddles, or NEBs with no hump, joined the two ends, or a few rounds had run. The lowest hops found are given, with each sort of end in turn. Rates are from harmonic transition-state theory with quantum modes and no thermal expansion, times Skodje and Truhlar's tunnelling factor for a parabolic barrier. A prefactor is one saddle's rate divided by exp(−barrier/kT), so it includes the zero-point energy, which the barrier leaves out. Every method's rate has r²SCAN's prefactor, in which any other mode within 15 cm⁻¹ of zero counts as 15. The modes are the whole cell's, at the lower cutoff. Structures and charges are r²SCAN's. In, Ga and Zn count as bonded to O within 2.65, 2.35 and 2.5 Å, and to H within 2.45, 2.2 and 2.25. A bond to O is broken or made if it passes that by 0.15 Å on both sides. Coordinates are in Å from the O, the vacant site, the H or the middle of two H.", "film's_making": "The film is modelled by 8 cubic, periodic and stoichiometric cells of 171 atoms, with no surface and no hydrogen of their own. A learned potential cooled each from a melt, at 10 K/ps from 1,900 to 700 K, at no pressure. r²SCAN relaxed the cells to zero pressure, though a cube keeps a shear stress of about 1 GPa, and aged them: it put a vacancy (neutral, and +2) or a proton at each O, or a hydride beside each metal atom, relaxed, undid that and relaxed again, and kept any form that was over 0.04 eV lower with no O–O or metal–metal bond. A wider search can still find lower ones. A sputtered or ALD film isn't made so, and its structure may differ.", "known_errors": "At 34 sites r²SCAN's search was repeated with twice the effort and another seed. Of their 50 lowest barriers, 37 stayed within 0.05 eV. The rest moved by a median of 24%, and three several-fold, mostly as the defect began in another form. At the full cutoff and with opposite finite differences, 12 hops' r²SCAN prefactors moved by 0.08 of a decade (root mean square; 20%), but the harmonic approximation itself wasn't tested. Converged again in cells eight times as large, in r²SCAN at the lower cutoff, 61 barriers moved by 0.10 eV (root mean square; 12% of their mean), and most where the defect rearranges the film widely. Nine more had saddles whose filled level lay over r²SCAN's conduction edge or within 0.3 eV of it, and at least four of those ionised. Even with their electrons kept at the defect, the nine fell by 25% on average (17% in HSE06 at those structures), and two by over 75%. At the same structures, 31 r²SCAN barriers differed in VASP by 0.05 eV (root mean square; 6%). Against the RPA at the same structures, 36 barriers of defects with H were on average 12% lower in r²SCAN, and 7 to 8% in HSE06 and DD-PBE0, while HISS's scattered by 12%. For 24 of bare vacancies, the root mean square difference was 5% in HSE06 and DD-PBE0, 10% in r²SCAN and 14% in HISS.", "lab_check": "We found no measured barrier or rate that is known to be this defect's, so these values are unchecked. Models of films' anneals and transistors' drift that were built on like calculations have missed their tests against measurements.", "cell": {"atoms": "In36 Ga18 Zn18 O99", "side_Å": 13.19, "film's_density_g/cm³": 6.1}, "site": "cell 5, site 92 (In3Ga), an O that was chosen at random, apart from its cell's others", "charges": [{"charge": "+1", "start": {"vacant_O_site_in_the_perfect_film": {"its_metals_(and_how_many_O_each_has)": "Ga at 1.90 Å (4 O), In at 2.12 Å (5 O), In at 2.29 Å (6 O), In at 2.32 Å (5 O)", "Bader_charge_e": -1.3, "electron's_potential_energy_over_the_mean_at_O_eV": -0.42}, "hydrogen_is": "H on metal", "hydrogen": [{"nearest_O_Å": 2.737, "its_metals": "Ga at 1.71 Å (3 O), In at 1.96 Å (5 O)", "Bader_charge_e": -0.47}]}, "search": "36 relaxations at neighbouring places, 31 NEBs and 39 saddles", "hops": [{"hop": "from H on metal to a hydroxyl", "saddles_on_the_way": 4, "H_moves_Å": [4.19], "film's_change": {"furthest_move": "Zn by 1.20 Å", "move_over_0.5_Å": "1 Zn, 10 O and 1 Ga", "bonds_broken": "3 In–O and 1 Zn–O", "bonds_made": "3 In–O, 1 Ga–O and 3 Zn–O"}, "saddle": {"its_unstable_mode_moves_most": "H", "hydrogen": [{"nearest_O_Å": 1.545, "its_metals": "Ga at 1.82 Å (3 O), In at 2.14 Å (5 O)", "Bader_charge_e": -0.11}], "atoms_within_3.5_Å_of_the_moving_H_xyz": "H 0.00 0.00 0.00; O 0.03 1.00 -1.18; Ga -1.25 -0.04 1.32; In 0.53 -2.07 0.19; O 2.00 -0.92 -1.06; O -2.45 0.16 -0.15; Ga -1.74 1.62 -1.07; In 2.54 0.84 -0.17; O -0.69 -1.99 -1.69; O -0.79 1.52 2.11; In 0.68 -0.40 -2.72; O 2.22 2.16 1.30; O -2.14 -1.02 2.55", "imaginary_wavenumber_cm⁻¹": 1200}, "end": {"hydrogen_is": "a hydroxyl", "hydrogen": [{"nearest_O_Å": 0.971, "next_O_Å": 2.37, "between_those_O_Å": 3.31, "nearest_O's_metals": "Ga at 1.90 Å (4 O), In at 2.38 Å (6 O)", "Bader_charge_e": 0.58}], "trapped_electrons": {"of_the_highest_filled_level": "In with 4 O has 21% (and gains 0.57 e), Ga with 3 O has 19% (and gains 0.52 e)", "closest_of_those_metals": "In–Ga at 2.63 Å, against 3.11 in the perfect film"}}, "end_over_the_start_eV": {"r²SCAN": -0.44, "HSE06": -0.44, "DD-PBE0": -0.4, "HISS": -0.14, "HSE06, relaxed": -0.44}, "barrier_eV": {"r²SCAN": 1.38, "HSE06": 1.55, "DD-PBE0": 1.61, "HISS": 2.02, "HSE06, relaxed": 1.54}, "barrier's_range_across_methods": {"eV": 0.64, "percent_of_their_mean": 40}, "zero-point_change_eV": -0.12, "rates": {"100 °C": {"prefactor_THz": 360.0, "log10_of_the_rate_per_second": {"r²SCAN": -4.1, "HSE06": -6.4, "DD-PBE0": -7.2, "HISS": -12.8, "HSE06, relaxed": -6.3}, "range_in_decades": 8.7, "H's_rate_over_D's": 3.2}, "250 °C": {"prefactor_THz": 100.0, "log10_of_the_rate_per_second": {"r²SCAN": 0.7, "HSE06": -0.9, "DD-PBE0": -1.5, "HISS": -5.5, "HSE06, relaxed": -0.9}, "range_in_decades": 6.2, "H's_rate_over_D's": 2.0}, "400 °C": {"prefactor_THz": 63.0, "log10_of_the_rate_per_second": {"r²SCAN": 3.5, "HSE06": 2.2, "DD-PBE0": 1.7, "HISS": -1.3, "HSE06, relaxed": 2.2}, "range_in_decades": 4.8, "H's_rate_over_D's": 1.7}}}, {"hop": "from H on metal to a hydroxyl", "saddles_on_the_way": 1, "H_moves_Å": [2.63], "film's_change": {"furthest_move": "In by 0.44 Å"}, "saddle": {"its_unstable_mode_moves_most": "H", "hydrogen": [{"nearest_O_Å": 1.514, "its_metals": "Ga at 1.80 Å (3 O), In at 2.42 Å (5 O)", "Bader_charge_e": -0.07}], "atoms_within_3.5_Å_of_the_moving_H_xyz": "H 0.00 0.00 0.00; O -0.08 -0.39 1.46; Ga -1.25 1.07 -0.75; In 0.30 -0.90 -2.23; O -0.98 -2.14 -1.19; O -2.63 0.21 0.11; In 1.82 -1.64 1.27; O 2.42 0.33 1.50; O -1.04 2.72 -0.04; In 0.84 1.16 2.65; In -2.18 -0.15 2.10; O 2.29 -1.84 -0.77; O -1.82 1.20 -2.49; In -2.97 -1.78 -0.49", "imaginary_wavenumber_cm⁻¹": 1276}, "end": {"hydrogen_is": "a hydroxyl", "hydrogen": [{"nearest_O_Å": 0.977, "next_O_Å": 2.39, "between_those_O_Å": 3.35, "nearest_O's_metals": "In at 2.24 Å (5 O), In at 2.29 Å (6 O), In at 2.35 Å (6 O), In at 2.62 Å (5 O)", "Bader_charge_e": 0.59}], "trapped_electrons": {"of_the_highest_filled_level": "In with 4 O has 19% (and gains 0.60 e), Ga with 3 O has 16% (and gains 0.51 e)", "closest_of_those_metals": "In–Ga at 2.71 Å, against 3.11 in the perfect film"}}, "end_over_the_start_eV": {"r²SCAN": 0.0, "HSE06": -0.09, "DD-PBE0": -0.08, "HISS": 0.02, "HSE06, relaxed": -0.1}, "barrier_eV": {"r²SCAN": 1.49, "HSE06": 1.56, "DD-PBE0": 1.6, "HISS": 1.86, "HSE06, relaxed": 1.55}, "barrier's_range_across_methods": {"eV": 0.38, "percent_of_their_mean": 23}, "zero-point_change_eV": -0.1, "rates": {"100 °C": {"prefactor_THz": 1100.0, "log10_of_the_rate_per_second": {"r²SCAN": -5.0, "HSE06": -6.1, "DD-PBE0": -6.6, "HISS": -10.1, "HSE06, relaxed": -6.0}, "range_in_decades": 5.1, "H's_rate_over_D's": 3.9}, "250 °C": {"prefactor_THz": 330.0, "log10_of_the_rate_per_second": {"r²SCAN": 0.2, "HSE06": -0.5, "DD-PBE0": -0.9, "HISS": -3.4, "HSE06, relaxed": -0.5}, "range_in_decades": 3.6, "H's_rate_over_D's": 2.2}, "400 °C": {"prefactor_THz": 210.0, "log10_of_the_rate_per_second": {"r²SCAN": 3.2, "HSE06": 2.6, "DD-PBE0": 2.3, "HISS": 0.4, "HSE06, relaxed": 2.7}, "range_in_decades": 2.8, "H's_rate_over_D's": 1.8}}}, {"hop": "H moves among the metals", "saddles_on_the_way": 2, "H_moves_Å": [2.79], "film's_change": {"furthest_move": "O by 1.37 Å", "move_over_0.5_Å": "3 O and 1 Ga", "bonds_broken": "1 In–O and 1 Ga–O", "bonds_made": "2 In–O"}, "saddle": {"its_unstable_mode_moves_most": "H", "hydrogen": [{"nearest_O_Å": 2.33, "its_metals": "In at 1.84 Å (4 O), Ga at 2.07 Å (4 O)", "Bader_charge_e": -0.44}], "atoms_within_3.5_Å_of_the_moving_H_xyz": "H 0.00 0.00 0.00; In 1.80 -0.41 0.03; Ga -1.69 0.25 -1.17; O -1.86 -1.40 -0.12; O -0.40 0.54 -2.48; O 1.86 0.62 1.78; Ga -1.90 -1.01 1.62; O 1.41 -2.10 -1.23; O -1.32 0.40 2.46; O 2.46 0.93 -1.37; O -2.36 1.77 -0.34; Zn 0.99 1.95 -2.07; Zn -2.06 1.96 1.55; In 0.43 -1.50 -3.04; In 0.08 -3.41 -0.20; In 0.56 1.43 3.11", "imaginary_wavenumber_cm⁻¹": 111}, "end": {"hydrogen_is": "H on metal", "hydrogen": [{"nearest_O_Å": 2.538, "its_metals": "Ga at 1.60 Å (3 O), In at 2.30 Å (4 O)", "Bader_charge_e": -0.44}]}, "end_over_the_start_eV": {"r²SCAN": 1.41, "HSE06": 1.43, "DD-PBE0": 1.43, "HISS": 1.44, "HSE06, relaxed": 1.43}, "barrier_eV": {"r²SCAN": 1.82, "HSE06": 1.92, "DD-PBE0": 1.95, "HISS": 2.17, "HSE06, relaxed": 1.92}, "barrier's_range_across_methods": {"eV": 0.34, "percent_of_their_mean": 18}, "zero-point_change_eV": -0.06, "other_saddles_that_slow_it": [{"over_r²SCAN's_highest_eV": {"r²SCAN": -0.08, "HSE06": -0.08, "DD-PBE0": -0.09, "HISS": -0.14}, "imaginary_wavenumber_cm⁻¹": 65, "zero-point_change_eV": -0.04, "prefactor_THz": {"100 °C": 12.0, "250 °C": 10.0, "400 °C": 9.5}}], "rates": {"100 °C": {"prefactor_THz": 32.0, "log10_of_the_rate_per_second": {"r²SCAN": -11.2, "HSE06": -12.5, "DD-PBE0": -12.8, "HISS": -15.8, "HSE06, relaxed": -12.5}, "range_in_decades": 4.6, "H's_rate_over_D's": 1.2}, "250 °C": {"prefactor_THz": 23.0, "log10_of_the_rate_per_second": {"r²SCAN": -4.3, "HSE06": -5.3, "DD-PBE0": -5.5, "HISS": -7.5, "HSE06, relaxed": -5.3}, "range_in_decades": 3.2, "H's_rate_over_D's": 1.1}, "400 °C": {"prefactor_THz": 20.0, "log10_of_the_rate_per_second": {"r²SCAN": -0.5, "HSE06": -1.3, "DD-PBE0": -1.4, "HISS": -3.0, "HSE06, relaxed": -1.2}, "range_in_decades": 2.5, "H's_rate_over_D's": 1.1}}, "notes": ["Its rates, and H's over D's (in r²SCAN), count the other saddle given too, while the barrier and the prefactor beside them are those of r²SCAN's highest alone. A height over it is from single points at both saddles, as the search left them, with spin tested only at a narrow gap. Relaxed HSE06 takes HSE06's."]}]}], "note_on_the_runs": "A run of rough relaxations has up to four, with the time of all and the steps of the longest.", "run_times": ["rough r²SCAN relaxations of a search, in our DFT code, 9 runs (171 atoms): 331 to 561 s each on 8 vCPUs (AMD EPYC).", "rough r²SCAN bands, with their saddles and descents, in our DFT code, 31 runs (171 atoms): 188 to 1,849 s each on 8 vCPUs (AMD EPYC, Intel Xeon).", "r²SCAN saddle search and single point, in our DFT code, 3 runs (171 atoms): 239 to 338 s each on 8 vCPUs (AMD EPYC).", "single points in HSE06, DD-PBE0, HISS, with the search for lower states, in our DFT code, 5 runs (171 atoms): 39 to 58 s each on one H200.", "HSE06 saddle search and single point, in our DFT code, 3 runs (171 atoms): 33 to 39 s each on one H200.", "r²SCAN relaxation and single point, in our DFT code, 3 runs (171 atoms): 167 to 282 s each on 8 vCPUs (AMD EPYC).", "HSE06 relaxation and single point, in our DFT code, 3 runs (171 atoms): 23 to 28 s each on one H200.", "the whole cell's rough r²SCAN force constants, by finite differences, in our DFT code, 3 runs (171 atoms): 179 to 191 s each on one H200.", "single points in HSE06, DD-PBE0, HISS, with the search for lower states, in our DFT code (171 atoms): 54 s on one H100.", "the whole cell's rough r²SCAN force constants, by finite differences, in our DFT code, 2 runs (171 atoms): 212 to 243 s each on one H100.", "single points in r²SCAN, HSE06, DD-PBE0, HISS, with the search for lower states, in our DFT code, 2 runs (171 atoms): 46 to 49 s each on one H100."]}